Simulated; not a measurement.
{"reaction": "Ru(C2H5)Cp(CO)2 + Al(CH3)3 → Ru(CH3)Cp(CO)2 + Al(C2H5)(CH3)2", "what": "Exchange of ligands in the gas: C2H5 on Ru changes places with CH3 on the Al of Al(CH3)3.", "abbreviations": {"Cp": "cyclopentadienyl, C5H5"}, "about": "One reaction of two uncharged molecules in the gas. The first is a precursor for atomic layer or chemical vapour deposition, a fragment of one or the product of its earlier exchanges, and the other a co-reactant, etchant, by-product or radical that it may meet. Such reactions run where doses overlap, and are only analogues of those on a surface. The reaction was listed by rule, so the same pair may react faster in another way, and its molecules may never have been made. Each is taken as a monomer, though some, such as BH3 and many of Al's, dimerise. Formulas show which atoms are joined, and no multiple bonds.", "method": {"program": "PySCF 2.15.1, in Gaussian basis sets with density fitting. Elements beyond Kr have scalar-relativistic core potentials, and lighter ones no relativity.", "search": "The learned potential OrbMol-v2 searched each molecule's shapes, conformers and spins. It sought the path from random guesses with the bonds half made, and by drawing the free molecules together, and followed each saddle down on both sides. Isomers of one complex are taken to interconvert freely.", "structures": "The lowest few forms of each molecule and the lowest path's saddles were relaxed in ωB97X-D3(BJ), in def2-TZVP with def2-SVP on C and H. So were that path's intermediates, and the reactants' complex and the deepest one where the potential binds them by over 34 kJ/mol, in one whole spin. That functional also gave the harmonic vibrations (by finite differences), the dipoles, the Mayer bond orders and the Hirshfeld charges, whose free atoms are spherical, spin-restricted Hartree–Fock ones.", "energies": "Single points on those structures in def2-TZVPD, with no counterpoise correction. ωB97M-V is the main method, and each molecule has the spin that is lowest in it. Open shells are unrestricted, and so is a singlet saddle, pair's complex or molecule with a partly filled d shell, where ωB97X-D3(BJ) finds that lower. Those states were tested for stability only in that functional, from which the others start. The d⁰ molecules of Cr, Ru and Os were tested too, unless a doubt says otherwise, but are taken as open shells only where all four functionals prefer that by 8 kJ/mol or more, since exact exchange favours it. Other singlet molecules are restricted and untested. r²SCAN has no exact exchange, and usually puts barriers too low. Spin–orbit coupling is left out, but for the levels of free O, OH and halogen atoms, which are from separate first-order PBE0 runs in our DFT code.", "thermal_terms": "Ideal gases at 1 bar, of rigid rotors with unscaled harmonic vibrations, each in one conformer. The entropy of modes under about 100 cm⁻¹ is damped by Grimme's formula. All the methods share these terms.", "rates": "Transition-state theory from the free reactants over each saddle, with Eckart's tunnelling. That is in series with their meeting, as hard spheres 5 Å across, and with the products' parting, by detailed balance with such a meeting (or for a single product, with its falling apart at kT/h). They're forward rates, in the limit of high pressure, with any complex in a steady state. An error of 10 kJ/mol changes one eightfold at 300 °C. The shared entropies' error can be tenfold too, and isn't in the spread."}, "known_errors": ["Against measurements on small molecules, ωB97M-V missed three of our five marks. Its reaction enthalpies are off by 7 kJ/mol on average (8%) in 27 cases with no transition metal, which passed, and by 20 (24%) in 14 with one, which missed. Its 16 rates of abstraction are off threefold on average, which passed. Its 12 other rates are off twentyfold, and their changes between like cases by 106%, which missed. The worst are its only two of transition metals: Ti(NMe2)4 with NH3 is ten million times too slow, for no known reason, and Fe(CO)4 with H2, which changes spin, 20,000 times too fast. Its 20 activation energies are off by 7 kJ/mol (42%), which missed. In that order CCSD(T), which lacks that Ti case, is off by 6%, 16%, elevenfold, eightfold and 21%. Four more cases have no calculated rate. Nearly all the rates are of silanes and germanes, and none is of Mo, W, Ru, Rh or Ir, nor of an exchange between centres, a silylation, an addition to an oxo or a transfer of O.", "In 47 random cases with a rate, most of them small, a separate search from other random starts gave one over ten times higher in 1 (2%), by 300,000 times, and over ten times lower in 2.", "DFT refines only the potential's lowest saddle for a stage, unless that fails. "], "molecules": {"Ru(C2H5)Cp(CO)2": {"spin": "singlet", "reacting_bonds": ["Ru–C 2.13 Å, order 0.91"], "charges_e": ["Ru +0.33"], "dipole_D": 2.94, "symmetry_number": 1}, "Al(CH3)3": {"spin": "singlet", "reacting_bonds": ["Al–C 1.96 Å, order 1.05"], "dipole_D": 0.01, "symmetry_number": 6}, "Ru(CH3)Cp(CO)2": {"spin": "singlet", "reacting_bonds": ["Ru–C 2.12 Å, order 0.94"], "charges_e": ["Ru +0.33"], "dipole_D": 3.07, "symmetry_number": 1}, "Al(C2H5)(CH3)2": {"spin": "singlet", "reacting_bonds": ["Al–C 1.96 Å, order 1.01"], "charges_e": ["Al +0.58"], "dipole_D": 0.1, "symmetry_number": 1}}, "reaction_enthalpy_at_298_K_kJ_mol": {"ωB97M-V": 13.1, "PW6B95-D3(BJ)": 13.4, "PBE0-D3(BJ)": 12.8, "r²SCAN-D4": 15.1, "range": "2.3 kJ/mol, 17% of their mean size", "signs": "agree"}, "of_which_zero_point_kJ_mol": 0.9, "reaction_entropy_at_298_K_J_mol_K": 10.8, "ωB97M-V_reaction_free_energy_at_1_bar_kJ_mol": {"100 °C": 9.0, "200 °C": 7.7, "300 °C": 6.5, "400 °C": 5.2}, "paths": [{"whole_spin": "singlet", "tries": 232, "path": "The lowest found. A lower one may exist.", "stages": [{"saddle_between": "the reactants' complex and an intermediate with both the old and the new bonds, by descents on the potential, whose saddle is like this one", "imaginary_mode_cm-1": "151i", "enthalpy_over_the_free_reactants_at_298_K_kJ_mol": {"ωB97M-V": 115.4, "PW6B95-D3(BJ)": 103.6, "PBE0-D3(BJ)": 110.5, "r²SCAN-D4": 106.9, "range": "11.8 kJ/mol, 11% of their mean size", "signs": "agree"}, "of_which_zero_point_kJ_mol": 8.6, "entropy_at_298_K_J_mol_K": -215.2, "parting": ["Ru–C 2.20 Å, order 0.75", "Al–C 2.03 Å, order 0.80"], "forming": ["Ru–C 2.69 Å, order 0.27", "Al–C 2.37 Å, order 0.27"], "other_bonds_between_the_two": ["Ru–Al 2.70 Å, order 0.20"], "charge_on_the_first_reactants_atoms_e": 0.22, "structure_Å": "Ru 0.00 0.00 0.00; C 1.84 0.23 -1.19; H 2.83 -0.13 -0.83; H 1.65 -0.53 -1.96; C 2.06 1.60 -1.84; H 1.20 1.92 -2.44; H 2.25 2.38 -1.09; H 2.93 1.58 -2.51; C 0.12 -2.55 1.22; H 0.98 -3.00 1.71; C -0.99 -2.00 1.83; H -1.16 -1.93 2.90; C -1.83 -1.40 0.81; H -2.82 -0.98 0.97; C -1.30 -1.80 -0.45; H -1.80 -1.73 -1.41; C 0.00 -2.33 -0.22; H 0.65 -2.76 -0.98; C -0.78 0.49 -1.58; O -1.26 0.81 -2.57; C -0.02 1.80 0.54; O -0.06 2.90 0.87; Al 2.46 0.09 1.09; C 3.49 1.76 1.21; H 4.25 1.87 0.41; H 2.88 2.68 1.20; H 4.04 1.76 2.17; C 3.49 -1.59 1.11; H 3.06 -2.38 0.47; H 3.55 -2.01 2.13; H 4.53 -1.44 0.78; C 1.00 0.13 2.49; H 1.41 1.00 3.03; H -0.08 0.24 2.56; H 1.25 -0.79 3.05"}, {"saddle_between": "an intermediate with both the old and the new bonds and the products' complex, by descents in DFT", "imaginary_mode_cm-1": "34i", "enthalpy_over_the_free_reactants_at_298_K_kJ_mol": {"ωB97M-V": 131.4, "PW6B95-D3(BJ)": 119.0, "PBE0-D3(BJ)": 123.0, "r²SCAN-D4": 120.3, "range": "12.4 kJ/mol, 10% of their mean size", "signs": "agree"}, "of_which_zero_point_kJ_mol": 9.1, "entropy_at_298_K_J_mol_K": -209.1, "parting": ["Ru–C 2.51 Å, order 0.37", "Al–C 2.31 Å, order 0.33"], "forming": ["Ru–C 2.18 Å, order 0.80", "Al–C 2.06 Å, order 0.67"], "other_bonds_between_the_two": ["Ru–Al 2.62 Å, order 0.27"], "charge_on_the_first_reactants_atoms_e": 0.12, "structure_Å": "Ru 0.00 0.00 0.00; C -2.25 0.47 -1.01; H -2.31 -0.47 -0.45; H -2.88 1.17 -0.43; C -2.87 0.21 -2.40; H -3.03 1.13 -2.98; H -3.86 -0.27 -2.29; H -2.25 -0.45 -3.02; C -0.22 -0.32 2.26; H 0.66 -0.81 2.66; C -0.38 1.08 2.01; H 0.37 1.85 2.25; C -1.81 1.33 1.92; H -2.27 2.31 1.79; C -2.46 0.12 1.94; H -3.53 -0.04 1.80; C -1.47 -0.93 2.04; H -1.68 -2.00 2.13; C 0.09 -0.99 -1.60; O 0.17 -1.63 -2.54; C 1.67 -0.65 0.47; O 2.72 -1.03 0.70; Al -0.87 1.88 -1.60; C -1.48 3.64 -0.95; H -1.29 3.79 0.13; H -0.98 4.47 -1.48; H -2.56 3.77 -1.11; C 1.25 1.62 -0.73; H 1.90 1.32 -1.56; H 1.87 1.87 0.14; H 0.87 2.63 -1.00; C -0.31 1.79 -3.48; H -0.02 0.79 -3.84; H 0.55 2.46 -3.65; H -1.11 2.16 -4.15"}], "lowest_complexes_found": [{"what": "the reactants' complex", "enthalpy_over_the_free_reactants_at_298_K_kJ_mol": {"signs": "agree"}, "entropy_at_298_K_J_mol_K": -179.1, "parting": ["Ru–C 2.14 Å, order 0.91", "Al–C 1.97 Å, order 1.07"], "forming": ["Ru–C 4.22 Å, order 0.00", "Al–C 3.34 Å, order 0.03"], "charge_on_the_first_reactants_atoms_e": 0.14}, {"what": "an intermediate with both the old and the new bonds", "enthalpy_over_the_free_reactants_at_298_K_kJ_mol": {"ωB97M-V": 114.1, "PW6B95-D3(BJ)": 103.6, "PBE0-D3(BJ)": 104.9, "r²SCAN-D4": 100.4, "range": "13.7 kJ/mol, 13% of their mean size", "signs": "agree"}, "entropy_at_298_K_J_mol_K": -199.2, "parting": ["Ru–C 2.18 Å, order 0.76", "Al–C 2.08 Å, order 0.60"], "forming": ["Ru–C 2.31 Å, order 0.52", "Al–C 2.30 Å, order 0.32"], "other_bonds_between_the_two": ["Ru–Al 2.54 Å, order 0.32", "H–Al 1.93 Å, order 0.13"], "charge_on_the_first_reactants_atoms_e": 0.14}]}], "rates": {"°C": [100, 200, 300, 400], "log10_rate_constant_cm3_per_molecule_and_s": {"ωB97M-V": [-35.7, -31.5, -28.8, -26.8], "PW6B95-D3(BJ)": [-33.9, -30.1, -27.6, -25.9], "PBE0-D3(BJ)": [-34.5, -30.6, -28.0, -26.2], "r²SCAN-D4": [-34.1, -30.3, -27.8, -26.0], "range": [1.8, 1.4, 1.2, 0.9]}, "ωB97M-V_log10_chance_per_collision": [-26.1, -22.0, -19.3, -17.4], "ωB97M-V_limited_at_300_°C_by": "a saddle", "ωB97M-V_tunnelling_factor_at_the_highest_saddle": [1.0, 1.0, 1.0, 1.0]}, "doubts": ["Some of these results are doubtful; see the notes after them."], "notes_on_the_results": {"doubts": ["DFT didn't confirm the potential's lowest saddle for a stage of the singlet path, so the one given is from its next, which was up to 39 kJ/mol higher."]}, "run_times": ["search over shapes, conformers and spins, with the learned potential OrbMol-v2, 4 runs (13 to 22 atoms): 26 to 219 s each on 4 vCPUs (AMD EPYC).", "ωB97X-D3(BJ) relaxations and vibrations, and single points in four functionals, in PySCF, 2 runs (19 to 22 atoms): 2,860 to 4,046 s each on 8 vCPUs (AMD EPYC).", "ωB97X-D3(BJ) relaxations and vibrations, and single points in four functionals, in PySCF, 2 runs (13 to 16 atoms): 320 to 486 s each on 4 vCPUs (AMD EPYC).", "search for a reaction's path, with the learned potential OrbMol-v2, 2 runs (35 atoms): 1,533 to 2,016 s each on 16 vCPUs (Intel Xeon).", "ωB97X-D3(BJ) saddle search and vibrations, and single points in four functionals, in PySCF, 2 runs (35 atoms): 9,087 to 38,687 s each on 16 vCPUs (Intel Xeon).", "ωB97X-D3(BJ) relaxation of a complex, its vibrations, and single points in four functionals, in PySCF, 2 runs (35 atoms): 8,321 to 9,080 s each on 16 vCPUs (AMD EPYC, Intel Xeon)."]}